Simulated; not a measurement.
{"series": "Adsorption of the radicals CH3, NH2, OH and F on TiN(111), with a full layer of O in the places of the next N, beyond DFT", "what_changes": "the element", "about": "These values are gathered from the members' own records, and the series may have further members that aren't given here. A pair of members is compared in the methods that have both. The methods disagree on it if two put it in opposite orders, each by more than any stated margin, and it's otherwise too close to tell if one is within that margin. Signs are counted likewise. A percentage is null where the mean size is within the margin. Agreement between methods doesn't show that they're right.", "quantities": [{"quantity": "adsorption energy, in eV", "methods_and_checks": ["Plane-wave PAW DFT, with one adsorbate in a periodic slab's cell. A learned potential proposed the poses, r²SCAN+rVV10 relaxed the best, and the other functionals took its lowest structure, which they relaxed again on metals and left as it was elsewhere, so another form may be lower in them. Each value is for the lowest structure found in which the adsorbate stays whole, counted from the clean slab and the free adsorbate, and is negative for binding. A member that reacted in every start, or in effect in its lowest structure, is missing. Reactions weren't searched for and no barrier was calculated, so a member with no remark on a lower product may be only metastable too. Members can also differ in their cell, as each one's coverage shows, and unlike surfaces in their slab's thickness and in how fully they're ended. The methods beyond DFT are single points on r²SCAN+rVV10's structures. The RPA takes the whole slab and PBEsol's orbitals, and rSE adds renormalised single excitations. A CCSD(T)-corrected value is RPA+rSE's on the slab, or failing that r²SCAN+rVV10's, plus CCSD(T)'s difference from it on a capped cluster."], "members": [{"member": "NH2", "note": "1.1 per nm²; N bonded to the surface's Ti at 1.87 Å, with 3 Ti–N bonds of the slab opened; in r²SCAN+rVV10 its class is unchecked against measurements; in RPA its class is unchecked against measurements", "RPA": -2.52, "r²SCAN+rVV10": -2.83, "rev-vdW-DF2": -2.83, "vdW-DF2": -3.37, "RPBE": -2.74}, {"member": "OH", "note": "1.1 per nm²; O bonded to the surface's Ti at 1.78 Å, with 3 Ti–N bonds of the slab opened; in r²SCAN+rVV10 its class is unchecked against measurements; in RPA its class is unchecked against measurements", "RPA": -3.38, "r²SCAN+rVV10": -3.87, "rev-vdW-DF2": -3.87, "vdW-DF2": -4.42, "RPBE": -3.78}, {"member": "F", "note": "1.1 per nm²; F bonded to the surface's Ti at 1.75 Å, with 3 Ti–N bonds of the slab opened; in r²SCAN+rVV10 its class is unchecked against measurements; in RPA its class is unchecked against measurements", "RPA": -4.3, "r²SCAN+rVV10": -5.09, "rev-vdW-DF2": -5.13, "vdW-DF2": -5.71, "RPBE": -5.07}], "agreement": {"margin": 0.05, "all methods": {"on_each_member's_sign": {"agree": 3, "disagree": 0}, "on_each_pair's_order": {"agree": 3, "disagree": 0}}, "r²SCAN+rVV10 against RPA": {"on_each_member's_sign": {"agree": 3, "disagree": 0}, "on_each_pair's_order": {"agree": 3, "disagree": 0}, "mean_difference": -0.53, "mean_absolute_difference_as_percent_of_the_mean_size": 15.6, "mean_absolute_difference_in_changes_between_members_as_percent_of_their_mean_size": 27.0}, "rev-vdW-DF2 against RPA": {"on_each_member's_sign": {"agree": 3, "disagree": 0}, "on_each_pair's_order": {"agree": 3, "disagree": 0}, "mean_difference": -0.543, "mean_absolute_difference_as_percent_of_the_mean_size": 16.0, "mean_absolute_difference_in_changes_between_members_as_percent_of_their_mean_size": 29.2}, "vdW-DF2 against RPA": {"on_each_member's_sign": {"agree": 3, "disagree": 0}, "on_each_pair's_order": {"agree": 3, "disagree": 0}, "mean_difference": -1.1, "mean_absolute_difference_as_percent_of_the_mean_size": 32.4, "mean_absolute_difference_in_changes_between_members_as_percent_of_their_mean_size": 31.5}, "RPBE against RPA": {"on_each_member's_sign": {"agree": 3, "disagree": 0}, "on_each_pair's_order": {"agree": 3, "disagree": 0}, "mean_difference": -0.463, "mean_absolute_difference_as_percent_of_the_mean_size": 13.6, "mean_absolute_difference_in_changes_between_members_as_percent_of_their_mean_size": 30.9}}}]}